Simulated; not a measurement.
{"formula": "LiBaGdO3", "space_group": "Cmcm", "property": "orbital make-up of the electronic states", "method": {"name": "r²SCAN, with Löwdin's projections of the states", "program": "our DFT code", "known_error": "In our tests on 61 crystals, our DFT code and VASP agreed within 0.05 eV on a centre and 1 point on a share nine times in ten, but another choice of orbitals often changes a share by 10 to 60% of itself, and typically moves a centre by 0.1 eV, or by 0.3 for an early metal's d and 0.7 for a metal's p."}, "notes": ["Our DFT code projects the states on free atoms' orbitals, made orthogonal by Löwdin's method, and our own script averages over energy, so counts and shares are approximate.", "A shell's centre is the mean energy of the middle 80% of its filled states, over all its element's atoms, and its marks are the means around their 10% and 90% points. Its count includes its share of the bonds, so a formally empty shell has one too.", "What a shell has below the lowest energy that is counted, as in the 2s bands of N, O and F, is left out, so its count can be short.", "r²SCAN puts Gd's filled 4f states about 3 eV too high, and its empty ones too low.", "Energies are from the valence-band top, and states are counted down to −12 eV, or −17 for Ba 5p. A shell may have gaps between its marks, so its centre is a mean and needn't be a level. Weight in a distant band can pull a mark far out, and the centre too.", "The shares of the highest filled and the lowest empty state are means over any states that are degenerate with them. Those within 0.3 eV can differ, since a flatter band nearby can outweigh that state.", "The rest of the states lies in shells that aren't named, such as most elements' outer s, or in no orbital, as between the atoms. Most metals' empty p shells aren't projected on, so their neighbours' counts and shares take in part of that weight.", "The empty d shell of Ba is projected on for the shares, and not for the counts.", "The d shells of Ba and Gd are wide enough to take in part of the neighbours' states, so their weight in the filled states can be too high.", "These states are calculated without spin–orbit coupling, which would split Ba 5p and Gd 4f.", "The remaining notes are on the crystal's structure and ground state.", "The gap in r²SCAN is typically 20 to 30% too narrow, by our tests.", "r²SCAN can choose the wrong magnetic order, or give one to a crystal that really has none."], "values": {"filled_shells": {"Ba 5p": {"electrons_per_atom": 5.9, "centre_eV": -11.02, "lower_mark_eV": -11.5, "upper_mark_eV": -10.4}, "Gd 5d": {"electrons_per_atom": 1.3, "centre_eV": -1.95, "lower_mark_eV": -3.1, "upper_mark_eV": -1.0}, "Gd 4f": {"electrons_per_atom": 7.1, "centre_eV": -1.96, "lower_mark_eV": -2.3, "upper_mark_eV": -1.0}, "O 2p": {"electrons_per_atom": 5.2, "centre_eV": -1.39, "lower_mark_eV": -2.5, "upper_mark_eV": -0.4}}, "shares_within_0.3_eV_of_the_valence_band_top_percent": {"O 2p": 80, "Gd 4f": 13, "Ba 5d": 3, "the rest": 3}, "shares_within_0.3_eV_of_the_conduction_band_bottom_percent": {"Ba 5d": 66, "Gd 5d": 28, "O 2p": 3, "Gd 4f": 1, "the rest": 3}, "shares_of_the_highest_filled_state_percent": {"O 2p": 83, "Gd 4f": 12, "Ba 5d": 2, "the rest": 3}, "shares_of_the_lowest_empty_state_percent": {"Ba 5d": 67, "Gd 5d": 29, "O 2p": 1, "the rest": 3}}, "structure": {"cell": {"a": 3.531, "b": 11.575, "c": 8.844}, "sites": [["Li", "4c", 0, 0.4687, 0.25], ["Ba", "4c", 0, 0.7422, 0.25], ["Gd", "4a", 0, 0, 0], ["O", "4c", 0, 0.0587, 0.25], ["O", "8f", 0, 0.3795, 0.0708]], "relaxed_in": "r²SCAN", "starting_structure": "a guess, made by putting other elements into another crystal's structure, and relaxing or resizing it with learned potentials"}, "ground_state": {"method": "r²SCAN", "program": "our DFT code", "energy_above_hull_meV_per_atom": 0, "magnetic_order": "antiferromagnetic"}, "notes_on_the_results": {"notes": ["The highest energy at which Ba 5p holds most of the states is −10.39 eV, and the next band begins 7.40 eV above that."]}, "run_times": {"this_property": ["Our DFT code, r²SCAN single point with density of states, 2 runs (24 atoms, 60 k-points, 560-point k-mesh for the density of states, spin-polarised): 51 to 66 s each on 16 vCPUs (AMD EPYC).", "Of these, the runs added for the analysis of the shells (methods run: r²SCAN) used 18 vCPU-minutes.", "Of these, the runs added for the analysis of the band edges (methods run: r²SCAN) used 14 vCPU-minutes.", "A calculation may also rest on runs that weren't added for it."]}}